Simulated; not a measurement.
{"formula": "BaAu3Al4", "space_group": "P4/mmm", "property": "Bader charges", "method": {"name": "r²SCAN, with Bader's analysis of the density", "program": "our DFT code", "known_error": "In our tests on over 100 crystals, our DFT code's and VASP's mean charges of an element differed by 0.01 e in the median, and by about 0.3 e at most, in perchlorates, where our DFT code's match a calculation with all the electrons."}, "notes": ["Sites are numbered by element in the order of the structure's list, and are given only where an element's atoms differ by 0.05 e or more.", "A Bader charge is not an oxidation state: in a salt it's usually smaller, and in an alloy it also counts how the atoms share the space.", "Our own script averages the atoms' charges, and gives any maximum of the density on a bond between two like atoms of a non-metal or metalloid to those atoms.", "Electrons between the atoms, as in an electride, count as an atom's unless the density has a maximum there.", "The values leave out spin–orbit coupling."], "values": {"mean_charges_e": {"Ba": 1.29, "Au": -2.67, "Al": 1.68}, "charges_of_unlike_sites_e": {"Au1": -3.58, "Au2": -2.22}, "mean_basin_volumes_Å3": {"Ba": 25.4, "Au": 35.5, "Al": 9.2}}, "structure": {"cell": {"a": 4.378, "c": 8.808}, "sites": [["Ba", "1a", 0, 0, 0], ["Au", "1b", 0, 0, 0.5], ["Au", "2h", 0.5, 0.5, 0.1758], ["Al", "4i", 0, 0.5, 0.3357]], "relaxed_in": "r²SCAN", "starting_structure": "a guess, made by putting other elements into a known structure and scaling its cell"}, "ground_state": {"method": "r²SCAN", "program": "our DFT code", "energy_above_hull_meV_per_atom": 23, "magnetic_order": "none"}, "run_times": {"this_property": ["Our DFT code, r²SCAN single point with Bader charges (8 atoms, 512 k-points): 15 s on 4 vCPUs (AMD EPYC)."]}}